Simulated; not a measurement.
{"formula": "Fr2Hg3Cl8", "space_group": "Cm", "property": "orbital make-up of the electronic states", "method": {"name": "r²SCAN+rVV10, with Löwdin's projections of the states", "program": "our DFT code", "known_error": "In our tests on 61 crystals, our DFT code and VASP agreed within 0.05 eV on a centre and 1 point on a share nine times in ten, but another choice of orbitals often changes a share by 10 to 60% of itself, and typically moves a centre by 0.1 eV, or by 0.3 for an early metal's d and 0.7 for a metal's p."}, "notes": ["Our DFT code projects the states on free atoms' orbitals, made orthogonal by Löwdin's method, and our own script averages over energy, so counts and shares are approximate.", "A shell's centre is the mean energy of the middle 80% of its filled states, over all its element's atoms, and its marks are the means around their 10% and 90% points. Its count includes its share of the bonds, so a formally empty shell has one too.", "Energies are from the valence-band top, and states are counted down to −17 eV. A shell may have gaps between its marks, so its centre is a mean and needn't be a level. Weight in a distant band can pull a mark far out, and the centre too.", "The shares of the highest filled and the lowest empty state are means over any states that are degenerate with them. Those within 0.3 eV can differ, since a flatter band nearby can outweigh that state.", "These states are calculated without spin–orbit coupling, which would split Hg 5d.", "The remaining notes are on the crystal's structure and ground state.", "Nearly all the compounds of Fr from which the hull is built are copies of like elements' compounds, so a missing competing phase is likelier than usual.", "The gap of a halide in r²SCAN+rVV10 is typically 25 to 35% too narrow, by our tests."], "caution": "Some of these results are doubtful; see the notes after them.", "values": {"filled_shells": {"Hg 5d": {"electrons_per_atom": 9.9, "centre_eV": -5.36, "lower_mark_eV": -5.9, "upper_mark_eV": -3.4}, "Cl 3p": {"electrons_per_atom": 5.6, "centre_eV": -1.43, "lower_mark_eV": -4.1, "upper_mark_eV": -0.4}}, "shares_within_0.3_eV_of_the_valence_band_top_percent": {"Cl 3p": 90, "Hg 5d": 7, "the rest": 2}, "shares_within_0.3_eV_of_the_conduction_band_bottom_percent": {"Cl 3p": 31, "Hg 5d": 2, "the rest": 67}, "shares_of_the_highest_filled_state_percent": {"Cl 3p": 90, "Hg 5d": 8, "the rest": 2}, "shares_of_the_lowest_empty_state_percent": {"Cl 3p": 28, "Hg 5d": 2, "the rest": 70}}, "structure": {"cell": {"a": 6.029, "b": 20.405, "c": 6.668, "beta": 89.74}, "sites": [["Fr", "4b", 0, 0.1175, 0], ["Hg", "2a", 0.3279, 0, 0.5696], ["Hg", "4b", 0.5274, 0.1865, 0.5567], ["Cl", "2a", 0.5309, 0, 0.8716], ["Cl", "2a", 0.9694, 0, 0.4279], ["Cl", "4b", 0.4969, 0.096, 0.3252], ["Cl", "4b", 0.497, 0.3094, 0.4803], ["Cl", "4b", 0.5012, 0.1994, 0.917]], "relaxed_in": "r²SCAN+rVV10", "starting_structure": "a guess, made by putting other elements into another crystal's structure, with its cell estimated from like compounds, by learned potentials and a fit to DFT's volumes"}, "ground_state": {"method": "r²SCAN+rVV10", "program": "our DFT code", "energy_above_hull_meV_per_atom": 56, "magnetic_order": "none"}, "notes_on_the_results": {"notes": ["The rest of the states lies in shells that aren't named, such as most elements' outer s, or in no orbital, as between the atoms. At the conduction-band bottom it is so large that the named shells are a poor description. Most metals' empty p shells aren't projected on, so their neighbours' counts and shares take in part of that weight.", "The remaining notes are on the crystal's structure and ground state.", "The crystal's relaxation moved far from the starting structure."]}, "run_times": {"this_property": ["Our DFT code, r²SCAN+rVV10 single point with density of states (13 atoms, 100 k-points, 900-point k-mesh for the density of states): 3.9 min on 16 vCPUs (Intel Xeon)."]}}